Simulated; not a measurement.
{"formula": "FrEuCl3", "space_group": "I4/mcm", "property": "magnetic ground state among collinear orders", "method": {"name": "r²SCAN+rVV10", "program": "dft", "known_error": "On compounds whose moments are Eu's in our tests, it told rightly whether a magnet has a net moment or is an antiferromagnet in 40 of 65, gave a net moment to 25 of the 51 antiferromagnets, and gave moments to all 6 that have no magnetic order."}, "notes": ["The moments are spins alone, and a site's is that within a sphere whose radius is about 0.4 of its atom's shortest bond.", "The values with spin–orbit coupling rest on a further run, with no atom moved and the spins started along c. All the others leave it out.", "Nearly all the compounds of Fr from which the hull is built are copies of like elements' compounds, so a missing competing phase is likelier than usual.", "r²SCAN can make the volume of a compound of divalent Eu 5% too small.", "r²SCAN puts europium's filled 4f states too high, so the real gap may be much wider than r²SCAN's.", "With spin–orbit coupling a gap in r²SCAN+rVV10 is usually too narrow, so it needn't be nearer the real one than the gap without."], "caution": "Some of these results are doubtful; see the notes after them.", "structure": {"cell": {"a": 7.825, "c": 11.315}, "sites": [["Fr", "4b", 0, 0.5, 0.25], ["Eu", "4c", 0, 0, 0], ["Cl", "4a", 0, 0, 0.25], ["Cl", "8h", 0.2046, 0.7046, 0]], "relaxed_in": "r²SCAN+rVV10", "starting_structure": "a guess, made by putting other elements into another crystal's structure, with its cell estimated from like compounds, by learned potentials and a fit to DFT's volumes"}, "values": {"magnetic_order": "ferromagnetic", "kind_of_order_is_decided_in_this_method": true, "net_moment_μB_per_formula_unit": 7.0, "magnetisation_T": 0.47, "site_moments_μB": {"Eu": 6.85}, "with_spin_orbit": {"sizes_of_spin_moments_μB": {"Eu": 6.82}, "net_spin_moment_μB_per_formula_unit": 6.98}, "without_it_on_the_same_k_points": {"sizes_of_spin_moments_μB": {"Eu": 6.85}, "net_spin_moment_μB_per_formula_unit": 7.0}, "list_of_orders": [{"order": "parallel spins", "energy_meV_per_magnetic_atom": 0}, {"order": "spins opposed in none of the Eu–Eu pairs at 5.53 Å and all at 5.66 Å", "energy_meV_per_magnetic_atom": 1.0}, {"order": "spins opposed in half of the Eu–Eu pairs at 5.53 Å and none at 5.66 Å", "energy_meV_per_magnetic_atom": 1.2}, {"order": "spins opposed in half of the Eu–Eu pairs at 5.53 Å and half at 5.66 Å", "energy_meV_per_magnetic_atom": 1.7}, {"order": "spins opposed in all of the Eu–Eu pairs at 5.53 Å and all at 5.66 Å", "energy_meV_per_magnetic_atom": 3.2}]}, "ground_state": {"method": "r²SCAN+rVV10", "program": "dft", "energy_above_hull_meV_per_atom": 0}, "notes_on_the_results": {"notes": ["By their coarse meshes of k-points, the list's energies can be several meV off.", "The pairs that Cl bridges at over 140° are Eu–Cl–Eu at 5.53 Å (159°) and 5.66 Å (180°).", "This is the lowest state found from seven collinear starts. The list's distances and energies, per Eu, are from rougher runs with fewer k-points, on the structure relaxed from parallel spins. With the full k-points, and relaxed only where that promised a gain, the best other state lies 1.0 meV per Eu higher. The list leaves out further states, from +2.2 up."]}}